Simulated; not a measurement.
{"series": "Defects on a site of B in zinc-blende BN, at the charge +1", "what_changes": "the guest", "about": "These values are gathered from the members' own records, and the series may have further members that aren't given here. A pair of members is compared in the methods that have both. The methods disagree on it if two put it in opposite orders, each by more than any stated margin, and it's otherwise too close to tell if one is within that margin. Signs are counted likewise. A percentage is null where the mean size is within the margin. Agreement between methods doesn't show that they're right.", "quantities": [{"quantity": "the relaxation volume with the Fermi level tied to the conduction band's edge, in Å³", "methods_and_checks": ["Plane-wave PAW DFT, from supercells' stresses, with each method on its own lattice. Against measurements, and as a share of their mean size, HSE06 missed the volumes of 12 dopants in Si, Ge, GaAs and diamond by 20% on average, the pressure shifts of 16 levels in Si, Ge, GaAs and InP by 19%, and the traceless dipoles of 6 defects in Si and diamond by 26%, with every clear sign right. Most of those levels' shifts are largely the band's own. No other host was checked, and so no oxide or nitride."], "members": [{"member": "C on a site of B", "HSE06": -0.7, "DD-r²SCAN": -0.7, "r²SCAN": -0.6}, {"member": "Co on a site of B", "HSE06": 8.1, "DD-r²SCAN": 8.2, "r²SCAN": 8.3}, {"member": "Cr on a site of B", "HSE06": 9.8, "DD-r²SCAN": 9.9, "r²SCAN": 10.0}, {"member": "Fe on a site of B", "HSE06": 8.0, "DD-r²SCAN": 8.1, "r²SCAN": 8.2}, {"member": "Mg on a site of B", "HSE06": 10.5, "DD-r²SCAN": 10.5, "r²SCAN": 10.6, "HSEsol": 10.3}, {"member": "Mn on a site of B", "HSE06": 8.8, "DD-r²SCAN": 8.9, "r²SCAN": 9.0}, {"member": "N on a site of B", "HSE06": 1.9, "DD-r²SCAN": 1.9, "r²SCAN": 2.1}, {"member": "Ni on a site of B", "HSE06": 8.5, "DD-r²SCAN": 8.7, "r²SCAN": 8.7}, {"member": "Si on a site of B", "HSE06": 7.3, "DD-r²SCAN": 7.3, "r²SCAN": 7.4}, {"member": "Ti on a site of B", "HSE06": 11.8, "DD-r²SCAN": 11.9, "r²SCAN": 12.0}, {"member": "Zn on a site of B", "HSE06": 10.0, "DD-r²SCAN": 10.1, "r²SCAN": 10.1}, {"member": "vanadium on a site of B", "HSE06": 10.7, "DD-r²SCAN": 10.8, "r²SCAN": 10.9}], "agreement": {"margin": 0.7, "all methods": {"on_each_member's_sign": {"agree": 11, "disagree": 0, "too_close_to_tell": 1}, "on_each_pair's_order": {"agree": 55, "disagree": 0, "too_close_to_tell": 11}}, "DD-r²SCAN against HSE06": {"on_each_member's_sign": {"agree": 11, "disagree": 0, "too_close_to_tell": 1}, "on_each_pair's_order": {"agree": 55, "disagree": 0, "too_close_to_tell": 11}, "mean_difference": 0.075, "mean_absolute_difference_as_percent_of_the_mean_size": 0.9, "mean_absolute_difference_in_changes_between_members_as_percent_of_their_mean_size": 1.7}, "r²SCAN against HSE06": {"on_each_member's_sign": {"agree": 11, "disagree": 0, "too_close_to_tell": 1}, "on_each_pair's_order": {"agree": 55, "disagree": 0, "too_close_to_tell": 11}, "mean_difference": 0.167, "mean_absolute_difference_as_percent_of_the_mean_size": 2.1, "mean_absolute_difference_in_changes_between_members_as_percent_of_their_mean_size": 1.3}}}]}